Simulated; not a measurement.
{"material": "Ia-3 La₂O₃(110) on P-3m1 BaMg₂Bi₂(10-11)", "family": "junctions of semiconductors and insulators", "design": {"substrate": "BaMg2Bi2", "film": "La2O3 Ia-3", "fit": 1}, "method": "One abrupt interface between two stoichiometric slabs in vacuum, at 0 K, with the film strained to the substrate. Indices are on the axes of each space group's standard setting. Each crystal was relaxed beforehand in r²SCAN+rVV10 in VASP. The learned potential PET-MAD ranked its faces and endings, and with D3 chose the arrangement, and but for magnetic metals and some other magnets set the film's thinning and inner displacements and each slab's far face, which DFT holds as they are. r²SCAN+rVV10 in our DFT code (PAW, 480 eV, dipole correction) relaxed up to 6 Å on each side of the interface, and the same atoms of each slab alone, for up to three pairs of endings. The values are those of the pair with the highest work of separation less the cost of its two cuts, which is the potential's less what the bare slabs gain in DFT. Band edges are those of the unstrained bulk crystals in HSE06, plus any spin–orbit shift, lined up by the atoms' potentials in each slab's middle, and followed to the interface along any field there. The spin–orbit shifts of BaMg₂Bi₂ are HSE06's own, on that build. They're how far the whole zone's edges move, against the mean potential, when the coupling is turned on. The spin–orbit shifts of La₂O₃ are from r²SCAN in VASP.", "check_against_measurements": {"summary": "The valence offsets were compared with published measurements on 103 pairs, whatever face was measured, and the conduction offsets on 40, many of them derived from measured gaps. They were 0.91 and 0.93 eV off (root mean square). Half of the valence offsets were within 0.38 eV, but 19 missed by over 1 eV, and the worst by 3.9 eV. Sorted afterwards, those with a face that is said to be made neutral by a partly filled plane, or with a warning of a field, did no better than predicting no change, and those with a gap of over 6 eV were about 1.2 eV off. The work and the dipole are unchecked. About a fifth of the library was added after this comparison: most of its magnets, ordered alloys and semimetals, every crystal of over 24 atoms, and those with Pr, Nd or a noble gas.", "properties": {"valence offset": {"bar": "missed, with a mean error in a change of 0.92 eV, against a bar of 0.35 and 1.76 for predicting no change", "least_change_taken_as_resolved": "0.95 eV"}, "conduction offset": {"bar": "missed, with a mean error in a change of 0.70 eV, against a bar of 0.35 and 1.42 for predicting no change", "least_change_taken_as_resolved": "0.95 eV"}}}, "warnings": ["Only those faces of La₂O₃ that have small cells were tried, so it may have one of lower energy.", "Nothing tests how far the two crystals would react in time, or whether this interface could be grown. Other faces, endings or oxygen contents can give very different values."], "caution": "Some of these results are doubtful; see the notes after them.", "substrate": {"formula": "BaMg2Bi2", "space_group": "P-3m1", "lattice_lengths_A": [4.86, 4.86, 8.248], "face": "(10-11)", "cells_in_the_ending": 1, "outer_planes_before_relaxing": "Mg, BaBi at 1.0 Å, Bi at 1.3 Å, Mg at 2.2 Å", "on_the_relaxed_bare_face": "each element's outermost atom lies at a depth of 0.0 Å for Mg, 0.3 Å for Bi and 0.6 Å for Ba", "hse06_gap_eV": 0.49, "r2scan_rvv10_gap_without_spin_orbit_coupling_eV": 1.05, "spin_orbit_coupling_included": true, "bare_ionisation_energy_eV": 3.27, "bare_electron_affinity_eV": 2.78}, "film": {"formula": "La2O3", "space_group": "Ia-3", "lattice_lengths_A": [11.335, 11.335, 11.335], "face": "(110)", "cells_in_the_ending": 1, "outer_planes_before_relaxing": "LaO₃, La₃O₃ at 0.4 Å, La₃O₄ at 2.2 Å, LaO₂ at 2.5 Å", "on_the_relaxed_bare_face": "each element's outermost atom lies at a depth of 0.0 Å for O and 0.1 Å for La", "note": "The lattice lengths are the unstrained crystal's, and the bare levels the strained film's.", "hse06_gap_eV": 4.91, "r2scan_rvv10_gap_without_spin_orbit_coupling_eV": 3.78, "spin_orbit_coupling_included": true, "bare_ionisation_energy_eV": 5.26, "bare_electron_affinity_eV": 0.35}, "fit": "1 cell of La₂O₃(110) on 2 of BaMg₂Bi₂(10-11), with [1-11] along [2-1-1-3], in 90.0 Å² and 160 atoms; the film is strained by +4.0% and −4.8% in the plane and +0.1% along its normal", "values": {"valence_offset_eV": -3.9, "conduction_offset_eV": 0.52, "work_of_separation_J_per_m2": 1.06, "shortest_distance_across_A": 1.95, "interface_dipole_eV": -1.91, "alignment": "straddling (type I), with the lower conduction edge in BaMg₂Bi₂ and the higher valence edge in BaMg₂Bi₂"}, "standard_errors": {}, "definitions": {"valence_offset_eV": "The film's valence edge less the substrate's.", "conduction_offset_eV": "The film's conduction edge less the substrate's.", "work_of_separation_J_per_m2": "The energy to part the interface into two relaxed slabs, with the film still strained.", "shortest_distance_across_A": "The shortest distance between an atom of the substrate and one of the film.", "interface_dipole_eV": "How far joining raises the film's levels against the substrate's, from where a common vacuum level puts them."}, "search": ["the learned potential PET-MAD, with D3's dispersion, relaxed 32 placings of 2 pairs of endings, and has a work of separation of 1.07 J/m² for this one", "BaMg₂Bi₂ ends, before relaxing and in one cell of its face, in Mg, BaBi at 1.0 Å, Bi at 1.3 Å, Mg at 2.2 Å", "La₂O₃ ends, before relaxing and in one cell of its face, in LaO₃, La₃O₃ at 0.4 Å, La₃O₄ at 2.2 Å, LaO₂ at 2.5 Å"], "other_endings": ["in the same DFT with La₂O₃ ending in La₃O₄, LaO₂ at 0.4 Å, LaO₃ at 2.0 Å, La₃O₃ at 2.4 Å, which ranks 0.14 J/m² behind: valence offset −3.44 eV, conduction offset +0.99 eV, dipole −1.57 eV and work of separation 0.92 J/m², with a bare ionisation energy of 5.13 eV for La₂O₃ and O–Mg nearest across (its joined cell's furthest atom, of O, moved 0.93 Å)"], "bonding": "shortest distance across 1.95 Å (O–Mg, the film's atom first); contacts within 1.17 times their covalent radii and 0.7 Å of both atoms' shortest: O–Mg 3.3 per nm² at 1.95–1.97 Å, O–Ba 1.1 per nm² at 2.75 Å, La–Bi 4.4 per nm² at 3.36–3.85 Å, La–Ba 1.1 per nm² at 3.78 Å", "structure": {"cell_A": [[2.43, 9.26, 0.0], [-9.721, 0.0, 0.0], [0.0, 0.0, 53.76]], "symbols": "Mg Bi Ba Bi Mg Mg Bi Ba Bi Mg Mg Bi Ba Bi Mg Mg Bi Ba Bi Mg Mg Bi Ba Bi Mg Mg Bi Ba Bi Mg Mg Bi Ba Bi Mg Mg Bi Ba Bi Mg Mg Bi Ba Bi Mg Mg Bi Ba Bi Mg Mg Bi Ba Bi Mg Mg Bi Ba Bi Mg La O O O La La O O O La O La O O La La O O La O La O O O La La O O O La O La O O La La O O La O La O O O La La O O O La O La O O La La O O La O La O O O La La O O O La O La O O La La O O La O La O O O La La O O O La O La O O La La O O La O", "substrate_atoms": 60, "positions_from_the_learned_potential_A": [[-2.43, 4.9, 6.65], [-4.86, 6.36, 6.94], [-2.43, 8.95, 7.23], [-2.43, 2.22, 7.47], [-4.86, 3.63, 8.38], [-4.86, 6.78, 9.88], [-2.43, 8.27, 10.73], [-2.43, 1.61, 11.02], [-4.86, 4.19, 11.27], [-2.43, 5.66, 12.1], [-2.43, 8.73, 13.68], [-2.43, 0.94, 14.51], [-4.86, 3.52, 14.76], [-2.43, 6.1, 15.02], [-4.86, 7.57, 15.85], [-2.43, 1.38, 17.43], [-4.86, 2.85, 18.26], [-2.43, 5.43, 18.51], [-4.86, 8.02, 18.77], [-4.86, 0.22, 19.6], [-4.86, 3.3, 21.18], [-2.43, 4.76, 22.01], [-4.88, 7.34, 22.3], [-4.87, 0.72, 22.54], [-2.37, 2.15, 23.44], [-2.34, 5.24, 24.87], [-4.87, 6.57, 25.72], [-5.04, 0.06, 25.91], [-2.19, 2.67, 26.39], [-4.62, 3.89, 26.97], [-7.29, 4.9, 6.65], [-0.0, 6.36, 6.94], [-7.29, 8.95, 7.23], [-7.29, 2.22, 7.47], [-0.0, 3.63, 8.38], [0.0, 6.78, 9.88], [-7.29, 8.27, 10.73], [-7.29, 1.61, 11.02], [-0.0, 4.19, 11.27], [-7.29, 5.66, 12.1], [-7.29, 8.73, 13.68], [-7.29, 0.94, 14.51], [-0.0, 3.52, 14.76], [-7.29, 6.1, 15.02], [0.0, 7.57, 15.85], [-7.29, 1.38, 17.43], [0.0, 2.85, 18.26], [-7.29, 5.43, 18.51], [-0.0, 8.02, 18.77], [0.0, 0.22, 19.6], [-0.0, 3.3, 21.18], [-7.29, 4.76, 22.01], [0.02, 7.39, 22.19], [0.02, 0.68, 22.58], [-7.33, 2.18, 23.46], [-7.45, 5.18, 24.97], [-0.01, 6.94, 25.52], [-7.29, 9.03, 26.45], [-7.33, 2.61, 26.46], [-0.73, 5.48, 27.7], [-6.59, 1.2, 47.11], [0.01, 7.72, 47.08], [-3.28, 5.99, 46.99], [-4.29, 1.36, 46.98], [-3.98, 3.71, 46.83], [2.14, 8.25, 46.87], [-1.76, 3.38, 46.52], [-6.44, 3.34, 46.59], [-8.88, 0.96, 46.84], [-1.0, 5.68, 46.65], [-6.46, 6.94, 45.36], [-1.13, 9.17, 45.35], [-3.68, 9.25, 45.21], [0.48, 4.6, 45.08], [-0.32, 2.31, 45.1], [-4.03, 6.89, 44.95], [1.25, 9.25, 44.96], [-4.42, 4.54, 44.68], [-6.92, 4.65, 44.7], [-1.62, 6.84, 44.68], [-7.2, 8.2, 43.19], [-1.47, 3.36, 43.17], [-4.04, 0.95, 43.18], [-8.89, 1.27, 43.07], [-6.51, 0.85, 42.96], [-0.47, 5.5, 42.97], [-6.34, 3.2, 42.84], [-4.89, 7.79, 42.78], [-7.85, 5.95, 42.79], [-3.81, 3.3, 42.74], [-1.52, 6.88, 41.31], [-0.48, 2.13, 41.24], [1.43, 8.96, 41.23], [-4.61, 4.84, 41.06], [-0.96, 9.21, 40.99], [-7.03, 4.58, 40.99], [0.27, 4.33, 40.92], [-5.78, 0.21, 40.75], [-3.86, 7.04, 40.73], [-2.83, 2.29, 40.67], [-0.51, 5.85, 39.23], [-6.22, 3.23, 39.15], [-9.23, 1.4, 39.15], [-7.73, 5.95, 39.08], [2.17, 8.33, 38.99], [-3.88, 3.66, 38.98], [-5.18, 7.89, 38.89], [-0.29, 8.19, 38.83], [-2.85, 5.79, 38.8], [-6.88, 0.99, 38.74], [-2.76, 2.32, 37.3], [-7.2, 4.5, 37.23], [0.01, 4.63, 37.2], [-3.12, 9.16, 37.07], [-3.99, 6.9, 36.98], [-0.35, 2.27, 36.98], [-4.86, 4.64, 36.89], [1.72, 9.17, 36.75], [-3.22, 0.04, 36.73], [-7.65, 2.22, 36.66], [-3.54, 3.55, 35.22], [-5.14, 8.01, 35.16], [-7.69, 5.61, 35.13], [-2.81, 5.91, 35.06], [-0.44, 5.47, 34.97], [-6.53, 0.88, 34.97], [-0.25, 7.85, 34.88], [-1.19, 3.15, 34.81], [-4.19, 1.31, 34.8], [-7.48, 7.95, 34.73], [-7.57, 2.23, 33.31], [-4.16, 6.76, 33.23], [-4.63, 4.29, 33.2], [-0.95, 0.21, 33.04], [-7.01, 4.56, 33.03], [-0.95, 9.24, 32.99], [-3.37, 8.95, 32.84], [0.33, 4.82, 32.78], [-0.16, 2.38, 32.8], [-6.48, 6.91, 32.68], [-6.52, 1.15, 31.08], [-0.14, 7.9, 31.11], [-3.21, 5.96, 31.17], [-4.02, 1.29, 31.03], [-3.94, 3.65, 30.93], [-7.48, 8.31, 30.93], [-1.51, 3.25, 30.92], [-6.46, 3.56, 30.83], [-8.87, 1.19, 30.8], [-0.88, 5.66, 30.91], [-6.35, 6.9, 29.48], [-0.99, 9.04, 29.24], [-3.37, 9.12, 29.18], [0.36, 4.66, 29.11], [-0.32, 2.34, 29.15], [-4.0, 6.88, 29.03], [-1.1, 0.17, 28.9], [-4.62, 4.51, 28.84], [-7.0, 4.81, 28.95], [-1.64, 6.75, 28.85]], "relaxed_positions_A": [[-2.43, 4.9, 6.65], [-4.86, 6.36, 6.94], [-2.43, 8.95, 7.23], [-2.43, 2.22, 7.47], [-4.86, 3.63, 8.38], [-4.86, 6.78, 9.88], [-2.43, 8.27, 10.73], [-2.43, 1.61, 11.02], [-4.86, 4.19, 11.27], [-2.43, 5.66, 12.1], [-2.43, 8.73, 13.68], [-2.43, 0.94, 14.51], [-4.86, 3.52, 14.76], [-2.43, 6.1, 15.02], [-4.86, 7.57, 15.85], [-2.43, 1.38, 17.43], [-4.86, 2.85, 18.26], [-2.43, 5.43, 18.51], [-4.86, 8.02, 18.77], [-4.86, 0.22, 19.6], [-4.86, 3.3, 21.18], [-2.43, 4.76, 22.01], [-4.88, 7.35, 22.27], [-4.86, 0.7, 22.53], [-2.38, 2.14, 23.39], [-2.35, 5.25, 24.85], [-4.85, 6.61, 25.73], [-5.0, 0.09, 25.86], [-2.17, 2.63, 26.35], [-4.58, 3.89, 26.98], [-7.29, 4.9, 6.65], [-0.0, 6.36, 6.94], [-7.29, 8.95, 7.23], [-7.29, 2.22, 7.47], [-0.0, 3.63, 8.38], [0.0, 6.78, 9.88], [-7.29, 8.27, 10.73], [-7.29, 1.61, 11.02], [0.0, 4.19, 11.27], [-7.29, 5.66, 12.1], [-7.29, 8.73, 13.68], [-7.29, 0.94, 14.51], [0.0, 3.52, 14.76], [-7.29, 6.1, 15.02], [0.0, 7.57, 15.85], [-7.29, 1.38, 17.43], [0.0, 2.85, 18.26], [-7.29, 5.43, 18.51], [0.0, 8.02, 18.77], [0.0, 0.22, 19.6], [0.0, 3.3, 21.18], [-7.29, 4.76, 22.01], [0.02, 7.38, 22.17], [0.01, 0.66, 22.59], [-7.33, 2.16, 23.43], [-7.4, 5.19, 24.94], [0.0, 6.94, 25.51], [-7.29, 9.04, 26.46], [-7.33, 2.62, 26.43], [-0.73, 5.49, 27.69], [-6.58, 1.2, 47.18], [0.03, 7.71, 47.15], [-3.26, 5.98, 47.07], [-4.28, 1.35, 47.05], [-3.97, 3.7, 46.9], [2.16, 8.24, 46.95], [-1.74, 3.38, 46.59], [-6.43, 3.34, 46.66], [-8.86, 0.95, 46.92], [-0.98, 5.67, 46.72], [-6.44, 6.93, 45.43], [-1.11, 9.16, 45.42], [-3.66, 9.24, 45.28], [0.5, 4.59, 45.15], [-0.3, 2.3, 45.17], [-4.02, 6.88, 45.02], [1.27, 9.24, 45.03], [-4.41, 4.53, 44.75], [-6.9, 4.64, 44.77], [-1.6, 6.84, 44.75], [-7.19, 8.19, 43.26], [-1.45, 3.35, 43.24], [-4.02, 0.94, 43.25], [-8.87, 1.26, 43.14], [-6.5, 0.84, 43.04], [-0.45, 5.49, 43.05], [-6.33, 3.19, 42.92], [-4.88, 7.78, 42.86], [-7.83, 5.94, 42.87], [-3.8, 3.29, 42.81], [-1.5, 6.87, 41.38], [-0.47, 2.12, 41.32], [1.45, 8.95, 41.3], [-4.59, 4.83, 41.14], [-0.94, 9.21, 41.06], [-7.01, 4.57, 41.06], [0.29, 4.32, 40.99], [-5.76, 0.2, 40.83], [-3.84, 7.04, 40.81], [-2.81, 2.28, 40.74], [-0.49, 5.84, 39.3], [-6.21, 3.22, 39.23], [-9.22, 1.39, 39.22], [-7.72, 5.94, 39.15], [2.19, 8.32, 39.06], [-3.86, 3.65, 39.05], [-5.16, 7.89, 38.97], [-0.28, 8.18, 38.9], [-2.84, 5.78, 38.87], [-6.86, 0.98, 38.81], [-2.74, 2.31, 37.37], [-7.18, 4.49, 37.3], [0.03, 4.62, 37.27], [-3.11, 9.15, 37.14], [-3.98, 6.89, 37.05], [-0.33, 2.26, 37.05], [-4.84, 4.63, 36.96], [1.74, 9.16, 36.83], [-3.2, 0.03, 36.8], [-7.64, 2.21, 36.73], [-3.52, 3.54, 35.29], [-5.12, 8.01, 35.23], [-7.67, 5.6, 35.2], [-2.79, 5.9, 35.14], [-0.42, 5.46, 35.04], [-6.52, 0.87, 35.05], [-0.23, 7.84, 34.95], [-1.17, 3.14, 34.88], [-4.17, 1.3, 34.87], [-7.46, 7.94, 34.8], [-7.58, 2.23, 33.38], [-4.15, 6.75, 33.3], [-4.63, 4.28, 33.26], [-0.94, 0.21, 33.11], [-7.01, 4.56, 33.07], [-0.93, 9.24, 33.05], [-3.35, 8.95, 32.94], [0.32, 4.83, 32.83], [-0.16, 2.39, 32.83], [-6.46, 6.91, 32.74], [-6.51, 1.15, 31.18], [-0.14, 7.91, 31.16], [-3.2, 5.96, 31.22], [-4.03, 1.3, 31.11], [-3.95, 3.67, 30.98], [-7.49, 8.32, 30.97], [-1.5, 3.25, 30.94], [-6.45, 3.57, 30.88], [-8.88, 1.2, 30.84], [-0.87, 5.65, 30.91], [-6.35, 6.88, 29.54], [-1.01, 9.04, 29.29], [-3.4, 9.1, 29.32], [0.35, 4.67, 29.11], [-0.3, 2.33, 29.16], [-4.01, 6.89, 29.06], [-1.11, 0.16, 28.95], [-4.61, 4.5, 28.85], [-6.98, 4.8, 28.96], [-1.64, 6.76, 28.86]], "largest_force_eV_per_A": 0.046}, "notes_on_the_results": {"warnings": ["The joined cell has rearranged, moving an atom of Mg in BaMg₂Bi₂ by 1.7 Å, and another search could end elsewhere.", "The comparison with measurements had no search of the whole zone, and took every spin–orbit shift from r²SCAN, so it doesn't test how the edges of BaMg₂Bi₂ are found here."]}, "run_times": ["structure search with the learned potential PET-MAD and D3 (160 atoms): 347 s on 16 vCPUs (AMD EPYC).", "r²SCAN+rVV10 potentials and edges of a bulk crystal in our DFT code, 2 runs (5 to 40 atoms): 4 to 14 s each on 16 vCPUs (AMD EPYC).", "HSE06 band edges of a bulk crystal in our DFT code (5 atoms): 9 s on 16 vCPUs (AMD EPYC).", "HSE06 band edges of a bulk crystal in our DFT code (40 atoms): 18 s on 60 vCPUs (AMD EPYC).", "r²SCAN+rVV10 relaxation of a slab in our DFT code, 5 runs (60 to 160 atoms): 52 to 1,090 s each on 16 vCPUs (Intel Xeon).", "r²SCAN+rVV10 single point of a slab in our DFT code, 5 runs (60 to 160 atoms): 60 to 257 s each on 16 vCPUs (Intel Xeon).", "HSE06 band edges of BaMg₂Bi₂, at listed points and over the zone, in our DFT code (5 atoms): 14 s on 16 vCPUs (Intel Xeon).", "HSE06 band edges of BaMg₂Bi₂ over the zone, without and with spin–orbit coupling, each started from r²SCAN, in our DFT code (5 atoms): 392 s on 16 vCPUs (Intel Xeon).", "HSE06 band edges of La₂O₃, at listed points and over the zone, in our DFT code (40 atoms): 33 s on 16 vCPUs (AMD EPYC)."]}